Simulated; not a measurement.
{"material": "Ibam Ba₂ZnSb₂(110) on Fm-3m SrF₂(111)", "family": "junctions of semiconductors and insulators", "design": {"substrate": "SrF2", "film": "Ba2ZnSb2", "fit": 1}, "method": "One abrupt interface between two stoichiometric slabs in vacuum, at 0 K, with the film strained to the substrate. Indices are on the axes of each space group's standard setting. Each crystal was relaxed beforehand in r²SCAN+rVV10 in VASP. The learned potential PET-MAD ranked its faces and endings, and with D3 chose the arrangement, and but for magnetic metals and some other magnets set the film's thinning and inner displacements and each slab's far face, which DFT holds as they are. r²SCAN+rVV10 in our DFT code (PAW, 480 eV, dipole correction) relaxed up to 6 Å on each side of the interface, and the same atoms of each slab alone, for up to three pairs of endings. The values are those of the pair with the highest work of separation less the cost of its two cuts, which is the potential's less what the bare slabs gain in DFT. Band edges are those of the unstrained bulk crystals in HSE06, plus any spin–orbit shift from r²SCAN in VASP, lined up by the atoms' potentials in each slab's middle, and followed to the interface along any field there.", "check_against_measurements": {"summary": "The valence offsets were compared with published measurements on 103 pairs, whatever face was measured, and the conduction offsets on 40, many of them derived from measured gaps. They were 0.91 and 0.93 eV off (root mean square). Half of the valence offsets were within 0.38 eV, but 19 missed by over 1 eV, and the worst by 3.9 eV. Sorted afterwards, those with a face that is said to be made neutral by a partly filled plane, or with a warning of a field, did no better than predicting no change, and those with a gap of over 6 eV were about 1.2 eV off. The work and the dipole are unchecked. About a fifth of the library was added after this comparison: most of its magnets, ordered alloys and semimetals, every crystal of over 24 atoms, and those with Pr, Nd or a noble gas.", "properties": {"valence offset": {"bar": "missed, with a mean error in a change of 0.92 eV, against a bar of 0.35 and 1.76 for predicting no change", "least_change_taken_as_resolved": "0.95 eV"}, "conduction offset": {"bar": "missed, with a mean error in a change of 0.70 eV, against a bar of 0.35 and 1.42 for predicting no change", "least_change_taken_as_resolved": "0.95 eV"}}}, "known_limit": "Our DFT code often warns that a k-mesh, which is shifted off Γ, lacks the crystal's symmetry. For 107 bulk crystals with that warning, the HSE06 gaps were within 0.1 eV of VASP's. Its effect on the slabs is untested.", "warnings": ["Nothing tests how far the two crystals would react in time, or whether this interface could be grown. Other faces, endings or oxygen contents can give very different values."], "substrate": {"formula": "SrF2", "space_group": "Fm-3m", "lattice_lengths_A": [5.774, 5.774, 5.774], "face": "(111)", "cells_in_the_ending": 1, "outer_planes_before_relaxing": "F, Sr at 0.8 Å, F at 1.7 Å", "on_the_relaxed_bare_face": "each element's outermost atom lies at a depth of 0.0 Å for F and 0.8 Å for Sr", "hse06_gap_eV": 9.07, "r2scan_rvv10_gap_without_spin_orbit_coupling_eV": 7.5, "spin_orbit_coupling_included": true, "bare_ionisation_energy_eV": 9.41, "bare_electron_affinity_eV": 0.34}, "film": {"formula": "Ba2ZnSb2", "space_group": "Ibam", "lattice_lengths_A": [7.205, 14.174, 6.968], "face": "(110)", "cells_in_the_ending": 1, "outer_planes_before_relaxing": "Ba, Sb at 0.8 Å, Ba at 1.8 Å, Sb at 2.2 Å", "on_the_relaxed_bare_face": "each element's outermost atom lies at a depth of 0.0 Å for Ba, 0.5 Å for Sb and 2.6 Å for Zn", "note": "The lattice lengths are the unstrained crystal's, and the bare levels the strained film's.", "hse06_gap_eV": 0.62, "r2scan_rvv10_gap_without_spin_orbit_coupling_eV": 0.56, "spin_orbit_coupling_included": true, "bare_ionisation_energy_eV": 2.66, "bare_electron_affinity_eV": 2.05}, "fit": "2 cells of Ba₂ZnSb₂(110) on 8 of SrF₂(111), with [001] along [1-21], in 115.5 Å² and 224 atoms; the film is strained by +2.7% and +1.5% in the plane and −1.3% along its normal", "values": {"valence_offset_eV": 6.9, "conduction_offset_eV": -1.56, "work_of_separation_J_per_m2": 0.3, "shortest_distance_across_A": 2.79, "interface_dipole_eV": 0.15, "alignment": "straddling (type I), with the lower conduction edge in Ba₂ZnSb₂ and the higher valence edge in Ba₂ZnSb₂"}, "standard_errors": {}, "definitions": {"valence_offset_eV": "The film's valence edge less the substrate's.", "conduction_offset_eV": "The film's conduction edge less the substrate's.", "work_of_separation_J_per_m2": "The energy to part the interface into two relaxed slabs, with the film still strained.", "shortest_distance_across_A": "The shortest distance between an atom of the substrate and one of the film.", "interface_dipole_eV": "How far joining raises the film's levels against the substrate's, from where a common vacuum level puts them."}, "search": ["the learned potential PET-MAD, with D3's dispersion, relaxed 32 placings, and has a work of separation of 0.39 J/m² for this one", "SrF₂ ends, before relaxing and in one cell of its face, in F, Sr at 0.8 Å, F at 1.7 Å", "Ba₂ZnSb₂ ends, before relaxing and in one cell of its face, in Ba, Sb at 0.8 Å, Ba at 1.8 Å, Sb at 2.2 Å"], "other_endings": [], "bonding": "shortest distance across 2.79 Å (Ba–F, the film's atom first); contacts within 1.17 times their covalent radii and 0.7 Å of both atoms' shortest: Ba–F 3.5 per nm² at 2.79–2.82 Å, Sb–Sr 1.7 per nm² at 3.62–3.67 Å, Ba–Sr 0.9 per nm² at 4.79 Å", "structure": {"cell_A": [[0.0, 7.072, 0.0], [-16.331, 0.0, 0.0], [0.0, 0.0, 60.48]], "symbols": "F Sr F F Sr F F Sr F F Sr F F Sr F F Sr F F Sr F F Sr F F Sr F F Sr F F Sr F F Sr F F Sr F F Sr F F Sr F F Sr F F Sr F F Sr F F Sr F F Sr F F Sr F F Sr F F Sr F F Sr F F Sr F F Sr F F Sr F F Sr F F Sr F F Sr F F Sr F F Sr F F Sr F F Sr F F Sr F F Sr F F Sr F F Sr F F Sr F F Sr F F Sr F F Sr F F Sr F F Sr F F Sr F F Sr F F Sr F F Sr F Ba Sb Ba Sb Zn Zn Sb Ba Sb Ba Ba Sb Ba Sb Zn Zn Sb Ba Sb Ba Ba Sb Ba Sb Zn Zn Sb Ba Sb Ba Ba Sb Ba Sb Zn Zn Sb Ba Sb Ba Ba Sb Ba Sb Zn Zn Sb Ba Sb Ba Ba Sb Ba Sb Zn Zn Sb Ba Sb Ba Ba Sb Ba Sb Zn Zn Sb Ba Sb Ba Ba Sb Ba Sb Zn Zn Sb Ba Sb Ba", "substrate_atoms": 144, "positions_from_the_learned_potential_A": [[-12.24, 0.0, 7.93], [-10.2, 1.18, 8.74], [-12.24, 2.36, 9.58], [-10.21, 1.18, 11.22], [-12.25, 2.36, 12.06], [-12.25, 0.0, 12.89], [-12.25, 2.36, 14.56], [-12.25, 0.0, 15.39], [-10.21, 1.18, 16.23], [-12.25, 0.0, 17.89], [-10.21, 1.18, 18.73], [-12.25, 2.36, 19.56], [-10.21, 1.18, 21.23], [-12.23, 2.39, 22.0], [-12.26, 0.03, 22.81], [-12.21, 2.45, 24.58], [-12.33, 0.09, 25.16], [-10.26, 0.82, 26.35], [-14.29, 3.54, 7.93], [-12.25, 4.71, 8.74], [-14.29, 5.89, 9.58], [-12.25, 4.72, 11.22], [-14.29, 5.89, 12.06], [-14.29, 3.54, 12.89], [-14.29, 5.89, 14.56], [-14.29, 3.54, 15.39], [-12.25, 4.71, 16.23], [-14.29, 3.54, 17.89], [-12.25, 4.71, 18.73], [-14.29, 5.89, 19.56], [-12.25, 4.71, 21.23], [-14.32, 5.89, 22.01], [-14.27, 3.54, 22.93], [-14.33, 5.92, 24.53], [-14.26, 3.59, 25.37], [-12.22, 5.01, 26.28], [-8.16, 0.0, 7.93], [-6.12, 1.18, 8.74], [-8.16, 2.36, 9.58], [-6.12, 1.18, 11.22], [-8.17, 2.36, 12.06], [-8.17, 0.0, 12.89], [-8.17, 2.36, 14.56], [-8.17, 0.0, 15.39], [-6.12, 1.18, 16.23], [-8.17, 0.0, 17.89], [-6.12, 1.18, 18.73], [-8.17, 2.36, 19.56], [-6.12, 1.18, 21.23], [-8.18, 2.36, 22.03], [-8.14, 7.06, 22.9], [-8.23, 2.33, 24.64], [-8.16, 7.02, 25.3], [-6.16, 1.12, 26.28], [-10.2, 3.54, 7.93], [-8.16, 4.71, 8.74], [-10.2, 5.89, 9.58], [-8.16, 4.72, 11.22], [-10.21, 5.89, 12.06], [-10.21, 3.54, 12.89], [-10.21, 5.89, 14.56], [-10.21, 3.54, 15.39], [-8.17, 4.71, 16.23], [-10.21, 3.54, 17.89], [-8.17, 4.71, 18.73], [-10.21, 5.89, 19.56], [-8.17, 4.71, 21.23], [-10.2, 5.87, 22.01], [-10.2, 3.52, 22.95], [-10.23, 5.86, 24.51], [-10.21, 3.55, 25.5], [-8.2, 4.77, 26.32], [-4.08, 0.0, 7.93], [-2.04, 1.18, 8.74], [-4.08, 2.36, 9.58], [-2.04, 1.18, 11.22], [-4.08, 2.36, 12.06], [-4.08, 0.0, 12.89], [-4.08, 2.36, 14.56], [-4.08, 0.0, 15.39], [-2.04, 1.18, 16.23], [-4.08, 0.0, 17.89], [-2.04, 1.18, 18.73], [-4.08, 2.36, 19.56], [-2.04, 1.18, 21.23], [-4.11, 2.33, 22.04], [-4.09, 7.04, 22.96], [-4.07, 2.29, 24.57], [-4.1, 7.03, 25.51], [-2.01, 1.48, 26.34], [-6.12, 3.54, 7.93], [-4.08, 4.71, 8.74], [-6.12, 5.89, 9.58], [-4.08, 4.72, 11.22], [-6.13, 5.89, 12.06], [-6.12, 3.54, 12.89], [-6.12, 5.89, 14.56], [-6.12, 3.54, 15.39], [-4.08, 4.71, 16.23], [-6.12, 3.54, 17.89], [-4.08, 4.71, 18.73], [-6.12, 5.89, 19.56], [-4.08, 4.71, 21.23], [-6.1, 5.87, 22.04], [-6.15, 3.51, 22.97], [-6.08, 5.82, 24.63], [-6.16, 3.46, 25.43], [-4.01, 4.4, 26.3], [-16.33, 0.0, 7.93], [-14.29, 1.18, 8.74], [-16.33, 2.36, 9.58], [-14.29, 1.18, 11.22], [-0.0, 2.36, 12.06], [0.0, 0.0, 12.89], [0.0, 2.36, 14.56], [0.0, 0.0, 15.39], [-14.29, 1.18, 16.23], [0.0, 0.0, 17.89], [-14.29, 1.18, 18.73], [0.0, 2.36, 19.56], [-14.29, 1.18, 21.23], [-16.3, 2.34, 22.0], [-0.02, 0.0, 22.95], [-16.29, 2.37, 24.51], [-0.01, 0.04, 25.44], [-14.31, 1.23, 26.19], [-2.04, 3.54, 7.93], [-16.33, 4.71, 8.74], [-2.04, 5.89, 9.58], [-16.33, 4.72, 11.22], [-2.04, 5.89, 12.06], [-2.04, 3.54, 12.89], [-2.04, 5.89, 14.56], [-2.04, 3.54, 15.39], [-0.0, 4.71, 16.23], [-2.04, 3.54, 17.89], [0.0, 4.71, 18.73], [-2.04, 5.89, 19.56], [0.0, 4.71, 21.23], [-2.05, 5.93, 22.01], [-2.04, 3.56, 22.8], [-2.06, 5.98, 24.61], [-1.96, 3.6, 25.14], [-16.32, 4.69, 26.22], [-2.52, 6.45, 52.55], [-2.48, 2.92, 52.01], [-15.51, 2.92, 50.84], [-16.18, 6.45, 50.54], [-1.89, 4.63, 49.93], [-1.89, 1.21, 49.93], [-12.14, 2.92, 49.44], [-12.87, 6.45, 49.11], [-1.18, 2.92, 47.93], [-1.1, 6.46, 47.23], [-14.21, 2.91, 46.41], [-14.13, 6.47, 45.67], [-2.5, 2.93, 44.64], [-3.18, 6.42, 44.25], [-13.42, 1.14, 43.64], [-13.4, 4.7, 43.67], [-15.48, 2.95, 43.06], [-16.17, 6.44, 42.67], [-12.7, 6.44, 41.63], [-12.62, 2.92, 40.89], [-1.23, 2.91, 40.07], [-1.15, 6.47, 39.34], [-14.01, 6.47, 38.3], [-14.7, 2.89, 37.91], [-0.45, 1.14, 37.31], [-0.42, 4.7, 37.33], [-2.51, 2.95, 36.72], [-3.19, 6.44, 36.33], [-16.06, 6.44, 35.29], [-15.97, 2.92, 34.55], [-12.75, 6.45, 33.74], [-12.66, 2.89, 33.05], [-0.98, 6.45, 31.83], [-1.7, 2.94, 31.61], [-3.77, 1.12, 31.05], [-3.8, 4.74, 31.03], [-13.97, 6.43, 30.45], [-14.64, 2.87, 30.08], [-3.11, 6.48, 29.03], [-3.1, 2.91, 28.38], [-10.69, 2.91, 52.55], [-10.65, 6.45, 52.01], [-7.35, 6.46, 50.84], [-8.02, 2.92, 50.54], [-10.06, 1.09, 49.93], [-10.06, 4.75, 49.93], [-3.98, 6.46, 49.44], [-4.7, 2.92, 49.11], [-9.35, 6.45, 47.93], [-9.27, 2.92, 47.23], [-6.04, 6.45, 46.41], [-5.96, 2.93, 45.67], [-10.66, 6.47, 44.64], [-11.34, 2.89, 44.25], [-5.26, 4.68, 43.64], [-5.23, 1.16, 43.67], [-7.32, 6.48, 43.06], [-8.0, 2.91, 42.67], [-4.54, 2.9, 41.63], [-4.45, 6.46, 40.89], [-9.4, 6.45, 40.07], [-9.32, 2.93, 39.34], [-5.85, 2.93, 38.3], [-6.53, 6.42, 37.91], [-8.61, 4.68, 37.31], [-8.59, 1.16, 37.33], [-10.67, 6.48, 36.72], [-11.36, 2.91, 36.33], [-7.89, 2.9, 35.29], [-7.81, 6.46, 34.55], [-4.59, 2.91, 33.74], [-4.51, 6.46, 33.05], [-9.14, 2.91, 31.84], [-9.83, 6.42, 31.61], [-11.96, 4.62, 31.05], [-11.91, 1.15, 31.04], [-5.84, 2.93, 30.4], [-6.46, 6.48, 30.03], [-11.33, 2.9, 29.03], [-11.16, 6.39, 28.41]], "relaxed_positions_A": [[-12.24, 0.0, 7.93], [-10.2, 1.18, 8.74], [-12.24, 2.36, 9.58], [-10.21, 1.18, 11.22], [-12.25, 2.36, 12.06], [-12.25, 0.0, 12.89], [-12.25, 2.36, 14.56], [-12.25, 0.0, 15.39], [-10.21, 1.18, 16.23], [-12.25, 0.0, 17.89], [-10.21, 1.18, 18.73], [-12.25, 2.36, 19.56], [-10.21, 1.18, 21.23], [-12.23, 2.39, 22.04], [-12.26, 0.03, 22.81], [-12.2, 2.45, 24.55], [-12.33, 0.1, 25.18], [-10.25, 0.86, 26.27], [-14.29, 3.54, 7.93], [-12.25, 4.71, 8.74], [-14.29, 5.89, 9.58], [-12.25, 4.72, 11.22], [-14.29, 5.89, 12.06], [-14.29, 3.54, 12.89], [-14.29, 5.89, 14.56], [-14.29, 3.54, 15.39], [-12.25, 4.71, 16.23], [-14.29, 3.54, 17.89], [-12.25, 4.71, 18.73], [-14.29, 5.89, 19.56], [-12.25, 4.71, 21.23], [-14.32, 5.89, 22.05], [-14.27, 3.55, 22.92], [-14.33, 5.92, 24.52], [-14.24, 3.6, 25.43], [-12.2, 5.0, 26.23], [-8.16, 0.0, 7.93], [-6.12, 1.18, 8.74], [-8.16, 2.36, 9.58], [-6.12, 1.18, 11.22], [-8.17, 2.36, 12.06], [-8.17, 0.0, 12.89], [-8.17, 2.36, 14.56], [-8.17, 0.0, 15.39], [-6.12, 1.18, 16.23], [-8.17, 0.0, 17.89], [-6.12, 1.18, 18.73], [-8.17, 2.36, 19.56], [-6.12, 1.18, 21.23], [-8.18, 2.36, 22.08], [-8.14, 7.06, 22.89], [-8.24, 2.33, 24.61], [-8.15, 7.02, 25.32], [-6.15, 1.12, 26.17], [-10.2, 3.54, 7.93], [-8.16, 4.71, 8.74], [-10.2, 5.89, 9.58], [-8.16, 4.72, 11.22], [-10.21, 5.89, 12.06], [-10.21, 3.54, 12.89], [-10.21, 5.89, 14.56], [-10.21, 3.54, 15.39], [-8.17, 4.71, 16.23], [-10.21, 3.54, 17.89], [-8.17, 4.71, 18.73], [-10.21, 5.89, 19.56], [-8.17, 4.71, 21.23], [-10.2, 5.87, 22.05], [-10.2, 3.52, 22.92], [-10.22, 5.85, 24.5], [-10.22, 3.51, 25.56], [-8.19, 4.76, 26.24], [-4.08, 0.0, 7.93], [-2.04, 1.18, 8.74], [-4.08, 2.36, 9.58], [-2.04, 1.18, 11.22], [-4.08, 2.36, 12.06], [-4.08, 0.0, 12.89], [-4.08, 2.36, 14.56], [-4.08, 0.0, 15.39], [-2.04, 1.18, 16.23], [-4.08, 0.0, 17.89], [-2.04, 1.18, 18.73], [-4.08, 2.36, 19.56], [-2.04, 1.18, 21.23], [-4.11, 2.33, 22.07], [-4.09, 7.05, 22.93], [-4.07, 2.28, 24.53], [-4.08, 7.02, 25.55], [-2.03, 1.46, 26.29], [-6.12, 3.54, 7.93], [-4.08, 4.71, 8.74], [-6.12, 5.89, 9.58], [-4.08, 4.72, 11.22], [-6.13, 5.89, 12.06], [-6.12, 3.54, 12.89], [-6.12, 5.89, 14.56], [-6.12, 3.54, 15.39], [-4.08, 4.71, 16.23], [-6.12, 3.54, 17.89], [-4.08, 4.71, 18.73], [-6.12, 5.89, 19.56], [-4.08, 4.71, 21.23], [-6.1, 5.88, 22.08], [-6.15, 3.51, 22.94], [-6.07, 5.82, 24.6], [-6.16, 3.47, 25.44], [-4.01, 4.41, 26.23], [-16.33, 0.0, 7.93], [-14.29, 1.18, 8.74], [-16.33, 2.36, 9.58], [-14.29, 1.18, 11.22], [-0.0, 2.36, 12.06], [0.0, 0.0, 12.89], [0.0, 2.36, 14.56], [0.0, 0.0, 15.39], [-14.29, 1.18, 16.23], [0.0, 0.0, 17.89], [-14.29, 1.18, 18.73], [0.0, 2.36, 19.56], [-14.29, 1.18, 21.23], [-16.3, 2.34, 22.05], [-0.01, 0.0, 22.93], [-16.3, 2.36, 24.5], [-0.02, 0.03, 25.49], [-14.31, 1.23, 26.1], [-2.04, 3.54, 7.93], [-16.33, 4.71, 8.74], [-2.04, 5.89, 9.58], [-16.33, 4.72, 11.22], [-2.04, 5.89, 12.06], [-2.04, 3.54, 12.89], [-2.04, 5.89, 14.56], [-2.04, 3.54, 15.39], [0.0, 4.71, 16.23], [-2.04, 3.54, 17.89], [0.0, 4.71, 18.73], [-2.04, 5.89, 19.56], [0.0, 4.71, 21.23], [-2.05, 5.93, 22.05], [-2.04, 3.56, 22.78], [-2.06, 5.98, 24.57], [-1.96, 3.6, 25.15], [-16.33, 4.69, 26.13], [-2.51, 6.46, 52.57], [-2.46, 2.93, 52.02], [-15.49, 2.93, 50.86], [-16.16, 6.46, 50.56], [-1.87, 4.64, 49.95], [-1.87, 1.22, 49.95], [-12.12, 2.93, 49.46], [-12.85, 6.46, 49.12], [-1.16, 2.93, 47.95], [-1.08, 6.47, 47.25], [-14.19, 2.92, 46.43], [-14.11, 6.48, 45.69], [-2.48, 2.94, 44.66], [-3.16, 6.43, 44.27], [-13.4, 1.15, 43.66], [-13.38, 4.71, 43.68], [-15.46, 2.96, 43.08], [-16.15, 6.45, 42.68], [-12.68, 6.45, 41.65], [-12.6, 2.93, 40.91], [-1.21, 2.92, 40.09], [-1.13, 6.48, 39.35], [-13.99, 6.48, 38.32], [-14.68, 2.9, 37.93], [-0.43, 1.15, 37.32], [-0.4, 4.71, 37.34], [-2.49, 2.96, 36.74], [-3.17, 6.45, 36.35], [-16.04, 6.45, 35.31], [-15.95, 2.93, 34.57], [-12.73, 6.46, 33.75], [-12.66, 2.91, 33.05], [-1.01, 6.46, 31.85], [-1.67, 2.95, 31.57], [-3.78, 1.14, 31.05], [-3.8, 4.74, 31.04], [-13.99, 6.45, 30.4], [-14.64, 2.89, 30.16], [-3.15, 6.48, 29.01], [-3.11, 2.92, 28.42], [-10.67, 2.92, 52.57], [-10.63, 6.46, 52.02], [-7.33, 6.47, 50.86], [-8.0, 2.93, 50.56], [-10.04, 1.1, 49.95], [-10.04, 4.76, 49.95], [-3.96, 6.47, 49.46], [-4.68, 2.93, 49.12], [-9.33, 6.47, 47.95], [-9.25, 2.93, 47.25], [-6.03, 6.46, 46.43], [-5.95, 2.94, 45.69], [-10.64, 6.48, 44.66], [-11.32, 2.9, 44.27], [-5.24, 4.69, 43.66], [-5.21, 1.17, 43.68], [-7.3, 6.49, 43.08], [-7.98, 2.92, 42.68], [-4.52, 2.92, 41.65], [-4.44, 6.47, 40.91], [-9.38, 6.46, 40.09], [-9.3, 2.94, 39.35], [-5.83, 2.94, 38.32], [-6.51, 6.43, 37.93], [-8.59, 4.69, 37.32], [-8.57, 1.17, 37.34], [-10.65, 6.49, 36.74], [-11.34, 2.92, 36.35], [-7.87, 2.92, 35.31], [-7.79, 6.47, 34.57], [-4.57, 2.92, 33.75], [-4.51, 6.47, 33.05], [-9.18, 2.92, 31.85], [-9.81, 6.44, 31.58], [-11.96, 4.64, 31.03], [-11.93, 1.16, 31.03], [-5.86, 2.94, 30.4], [-6.46, 6.48, 30.12], [-11.35, 2.91, 29.0], [-11.16, 6.42, 28.44]], "largest_force_eV_per_A": 0.013}, "run_times": ["structure search with the learned potential PET-MAD and D3 (224 atoms): 462 s on 16 vCPUs (AMD EPYC).", "r²SCAN+rVV10 potentials and edges of a bulk crystal in our DFT code, 2 runs (3 to 10 atoms): 8 to 10 s each on 16 vCPUs (AMD EPYC, Intel Xeon).", "HSE06 band edges of a bulk crystal in our DFT code, 2 runs (3 to 10 atoms): 9 to 20 s each on 16 vCPUs (AMD EPYC, Intel Xeon).", "r²SCAN+rVV10 relaxation of a slab in our DFT code, 3 runs (80 to 224 atoms): 71 to 2,371 s each on 16 vCPUs (AMD EPYC, Intel Xeon).", "r²SCAN+rVV10 single point of a slab in our DFT code (224 atoms): 763 s on 60 vCPUs (Intel Xeon).", "r²SCAN+rVV10 single point of a slab in our DFT code, 2 runs (80 to 144 atoms): 130 to 136 s each on 16 vCPUs (AMD EPYC, Intel Xeon)."]}